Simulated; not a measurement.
{"material": "Im-3m Mo(100) on R-3m B(01-12)", "family": "metals on semiconductors and insulators", "design": {"substrate": "B", "film": "Mo", "fit": 1}, "method": "One abrupt interface between two stoichiometric slabs in vacuum, at 0 K, with the film strained to the substrate. Indices are on the axes of each space group's standard setting. Each crystal was relaxed beforehand in r²SCAN+rVV10 in VASP. The learned potential PET-MAD ranked its faces and endings, and with D3 chose the arrangement, and but for magnetic metals and some other magnets set the film's thinning and inner displacements and each slab's far face, which DFT holds as they are. r²SCAN+rVV10 in our DFT code (PAW, 480 eV, dipole correction) relaxed up to 6 Å on each side of the interface, and the same atoms of each slab alone, for up to three pairs of endings. The values are those of the pair with the highest work of separation less the cost of its two cuts, which is the potential's less what the bare slabs gain in DFT. Band edges are those of the unstrained bulk crystals in HSE06, plus any spin–orbit shift from r²SCAN in VASP, lined up by the atoms' potentials in each slab's middle, and followed to the interface along any field there.", "check_against_measurements": {"summary": "The barriers were compared with published measurements on 249 pairs, whatever face was measured and with a pair's two barriers related by its measured gap, and were 0.45 eV off for electrons and 0.53 for holes (root mean square), with the largest misses on wide gaps. Their differences between two substrates under one metal beat predicting none, though for electrons only narrowly without the gaps of over 5 eV, but those between two metals on one substrate didn't: they were 0.44 eV off against 0.38, though 70% of those measured at 0.2 eV or more had the right sign. The works were compared with those of 62 pairs, mostly from liquid drops on ceramics or glass and then raised by 28% (the median by which the solid metals' calculated surface energies exceed their liquids' measured surface tensions), and were 0.76 J/m² too high on average, most of all on nitrides, SiC and diamond, and their differences were worse than predicting none (1.04 against 0.54 J/m²). The dipole is unchecked. Where two metals' barriers were calculated to differ by 0.65 eV or more, the measured difference was typically a third of that, so a ranking of metals is the calculation's, and may not hold in real contacts. The 25 electron barriers that were calculated at 0.6 eV or less, with 1.5 eV or more for holes, were 0.5 eV too low on average. About a fifth of the library was added after this comparison: most of its magnets, ordered alloys and semimetals, every crystal of over 24 atoms, and those with Pr, Nd or a noble gas. Eleven electron barriers with those metals, seven of them Cr's, were then 0.77 eV off, or 0.43 without Cr on BN, which was 2.2 eV too low. Three more were stopped unfinished.", "properties": {"electron barrier": {"bar": "missed, with an error in a change of substrate of 0.63 eV, against a bar of 0.40 and 1.31 for predicting no change", "least_change_taken_as_resolved": "0.65 eV"}, "hole barrier": {"bar": "missed, with an error in a change of substrate of 0.80 eV, against a bar of 0.40 and 1.71 for predicting no change", "least_change_taken_as_resolved": "0.8 eV"}}, "failed": {"a barrier's change between two metals on one substrate": "an error of 0.44 eV, against a bar of 0.40 and 0.38 for predicting no change", "work of separation": "an error in a change of 1.04 J/m², against a bar of 0.45 and 0.54 for predicting no change"}}, "known_limit": "Against measurements of liquid metals on crystals with a gap, this method's works of separation did worse than predicting no change. They are those of ideal, clean faces, and can be many times the measured ones, above all on diamond, SiC and nitrides. Our DFT code often warns that a k-mesh, which is shifted off Γ, lacks the crystal's symmetry. For 107 bulk crystals with that warning, the HSE06 gaps were within 0.1 eV of VASP's. Its effect on the slabs is untested.", "warnings": ["Nothing tests how far the two crystals would react in time, or whether this interface could be grown. Other faces, endings or oxygen contents can give very different values."], "caution": "Some of these results are doubtful; see the notes after them.", "substrate": {"formula": "B", "space_group": "R-3m", "lattice_lengths_A": [4.896, 4.896, 12.508], "face": "(01-12)", "cells_in_the_ending": 1, "outer_planes_before_relaxing": "B, B₂ at 0.4 Å, B₂ at 1.0 Å, B₂ at 1.6 Å", "hse06_gap_eV": 2.05, "r2scan_rvv10_gap_without_spin_orbit_coupling_eV": 1.59, "spin_orbit_coupling_included": false, "bare_ionisation_energy_eV": 5.42, "bare_electron_affinity_eV": 3.37}, "film": {"formula": "Mo", "space_group": "Im-3m", "lattice_lengths_A": [3.149, 3.149, 3.149], "face": "(100)", "cells_in_the_ending": 1, "outer_planes_before_relaxing": "Mo, Mo at 1.6 Å", "note": "The lattice lengths are the unstrained crystal's, and the bare levels the strained film's.", "bare_work_function_eV": 3.9}, "fit": "5 cells of Mo(100) on 2 of B(01-12), with [012] along [20-2-1], in 49.3 Å² and 160 atoms; the film is strained by +1.2% and −1.7% in the plane and +0.3% along its normal", "values": {"electron_barrier_eV": 1.26, "hole_barrier_eV": 0.79, "work_of_separation_J_per_m2": 4.87, "shortest_distance_across_A": 2.06, "interface_dipole_eV": -0.73}, "standard_errors": {}, "definitions": {"electron_barrier_eV": "The substrate's conduction edge less the Fermi level.", "hole_barrier_eV": "The Fermi level less the substrate's valence edge.", "work_of_separation_J_per_m2": "The energy to part the interface into two relaxed slabs, with the film still strained.", "shortest_distance_across_A": "The shortest distance between an atom of the substrate and one of the film.", "interface_dipole_eV": "How far joining raises the film's levels against the substrate's, from where a common vacuum level puts them."}, "search": ["the learned potential PET-MAD, with D3's dispersion, relaxed 32 placings, and has a work of separation of 5.33 J/m² for this one", "B ends, before relaxing and in one cell of its face, in B, B₂ at 0.4 Å, B₂ at 1.0 Å, B₂ at 1.6 Å"], "other_endings": [], "bonding": "shortest distance across 2.06 Å (Mo–B, the film's atom first); contacts within 1.17 times their covalent radii and 0.7 Å of both atoms' shortest: Mo–B 56.8 per nm² at 2.06–2.76 Å", "structure": {"cell_A": [[4.896, 5.037, 0.0], [-4.896, 5.037, 0.0], [0.0, 0.0, 43.2]], "symbols": "B B B B B B B B B B B B B B B B B B B B B B B B B B B B B B B B B B B B B B B B B B B B B B B B B B B B B B B B B B B B B B B B B B B B B B B B B B B B B B B B B B B B B B B B B B B B B B B B B B B B B B B B B B B B B B B B B B B B B B B B Mo Mo Mo Mo Mo Mo Mo Mo Mo Mo Mo Mo Mo Mo Mo Mo Mo Mo Mo Mo Mo Mo Mo Mo Mo Mo Mo Mo Mo Mo Mo Mo Mo Mo Mo Mo Mo Mo Mo Mo", "substrate_atoms": 120, "positions_from_the_learned_potential_A": [[-2.45, 7.47, 7.19], [3.26, 3.79, 7.54], [1.64, 3.79, 7.54], [-0.88, 7.37, 8.09], [0.88, 2.33, 8.09], [-2.45, 6.41, 8.53], [2.45, 4.8, 8.64], [0.98, 3.83, 9.13], [-0.98, 8.87, 9.13], [1.58, 2.27, 9.76], [-1.58, 7.31, 9.76], [2.45, 3.78, 10.14], [-0.0, 9.85, 10.52], [0.87, 1.28, 10.91], [-0.87, 6.32, 10.91], [1.44, 4.74, 11.56], [3.45, 4.74, 11.56], [0.0, 3.77, 12.01], [-0.0, 7.14, 12.15], [-1.44, 6.17, 12.59], [-3.45, 6.17, 12.59], [4.03, 4.61, 13.25], [0.87, 4.61, 13.25], [-0.0, 6.14, 13.63], [-2.45, 7.15, 14.03], [3.32, 3.64, 14.41], [1.58, 3.64, 14.41], [-1.0, 7.12, 15.07], [1.0, 2.08, 15.07], [-2.45, 6.15, 15.51], [2.45, 4.49, 15.65], [1.0, 3.52, 16.1], [-1.0, 8.55, 16.1], [1.58, 1.95, 16.76], [-1.58, 6.99, 16.76], [2.45, 3.48, 17.13], [-0.0, 9.53, 17.54], [0.87, 0.98, 17.92], [-0.87, 6.02, 17.92], [1.44, 4.46, 18.58], [3.45, 4.46, 18.58], [0.0, 3.49, 19.02], [-0.0, 6.87, 19.16], [-1.44, 5.89, 19.59], [-3.46, 5.9, 19.59], [4.02, 4.35, 20.24], [0.87, 4.33, 20.26], [-0.01, 5.83, 20.63], [-2.45, 6.84, 20.95], [3.25, 3.35, 21.3], [1.54, 3.31, 21.4], [-1.0, 6.85, 21.94], [1.03, 1.67, 21.98], [-2.35, 5.85, 22.58], [2.43, 4.16, 22.7], [0.87, 3.14, 23.02], [-0.78, 8.38, 22.75], [1.53, 1.66, 23.62], [-1.49, 7.08, 23.59], [2.06, 3.14, 24.36], [2.45, 7.47, 7.19], [-1.64, 3.79, 7.54], [-3.26, 3.79, 7.54], [-0.88, 2.33, 8.09], [0.88, 7.36, 8.09], [2.45, 6.41, 8.53], [-2.45, 4.8, 8.64], [0.98, 8.87, 9.13], [-0.98, 3.83, 9.13], [1.58, 7.3, 9.76], [-1.58, 2.27, 9.76], [-2.45, 3.78, 10.14], [-0.0, 4.81, 10.52], [0.87, 6.32, 10.91], [-0.87, 1.28, 10.91], [-3.45, 4.74, 11.56], [-1.44, 4.74, 11.56], [0.0, 8.8, 12.01], [-0.0, 2.11, 12.15], [3.45, 6.17, 12.59], [1.44, 6.17, 12.59], [-0.87, 4.61, 13.25], [-4.03, 4.61, 13.25], [-0.0, 1.1, 13.63], [2.45, 7.15, 14.03], [-1.58, 3.64, 14.41], [-3.32, 3.64, 14.41], [-1.0, 2.08, 15.07], [1.0, 7.12, 15.07], [2.45, 6.15, 15.51], [-2.45, 4.49, 15.65], [1.0, 8.55, 16.1], [-1.0, 3.52, 16.1], [1.58, 6.99, 16.76], [-1.58, 1.95, 16.76], [-2.45, 3.48, 17.13], [-0.0, 4.49, 17.54], [0.87, 6.02, 17.92], [-0.87, 0.98, 17.92], [-3.45, 4.46, 18.58], [-1.44, 4.46, 18.58], [0.0, 8.52, 19.02], [-0.0, 1.83, 19.16], [3.46, 5.92, 19.6], [1.44, 5.9, 19.59], [-0.87, 4.29, 20.29], [-4.02, 4.32, 20.26], [0.0, 0.78, 20.65], [2.43, 6.86, 21.02], [-1.57, 3.3, 21.49], [1.6, 8.42, 21.42], [-1.09, 1.68, 22.1], [0.97, 6.84, 22.02], [2.37, 5.81, 22.51], [-2.42, 4.18, 22.78], [0.94, 8.33, 23.1], [-0.99, 3.12, 23.2], [1.45, 6.7, 23.64], [3.2, 6.48, 23.87], [-0.84, 4.22, 24.61], [3.04, 6.1, 36.01], [-2.84, 3.07, 34.65], [3.03, 6.1, 32.98], [-2.84, 3.08, 31.45], [3.04, 6.1, 29.83], [-2.85, 3.07, 28.26], [3.03, 6.08, 26.64], [-2.76, 3.13, 25.04], [-3.81, 5.09, 36.01], [0.1, 2.07, 34.65], [-3.82, 5.09, 32.98], [0.09, 2.07, 31.45], [-3.82, 5.09, 29.85], [0.09, 2.05, 28.3], [-3.89, 5.06, 26.74], [0.09, 2.2, 25.14], [2.06, 3.08, 36.01], [1.07, 5.09, 34.65], [2.05, 3.08, 32.98], [1.07, 5.09, 31.45], [2.05, 3.08, 29.85], [1.09, 5.1, 28.3], [2.11, 3.09, 26.76], [1.11, 5.14, 25.13], [0.1, 7.11, 36.01], [-0.88, 9.12, 34.65], [0.1, 7.11, 32.98], [-0.89, 9.12, 31.45], [0.09, 7.1, 29.83], [-0.88, 9.12, 28.27], [0.1, 7.12, 26.67], [-0.85, 9.01, 24.85], [-0.88, 4.08, 36.01], [-1.86, 6.1, 34.65], [-0.88, 4.08, 32.98], [-1.87, 6.1, 31.45], [-0.88, 4.08, 29.88], [-1.87, 6.1, 28.32], [-0.86, 4.1, 26.86], [-1.99, 6.01, 25.26]], "relaxed_positions_A": [[-2.45, 7.47, 7.19], [3.26, 3.79, 7.54], [1.64, 3.79, 7.54], [-0.88, 7.37, 8.09], [0.88, 2.33, 8.09], [-2.45, 6.41, 8.53], [2.45, 4.8, 8.64], [0.98, 3.83, 9.13], [-0.98, 8.87, 9.13], [1.58, 2.27, 9.76], [-1.58, 7.31, 9.76], [2.45, 3.78, 10.14], [-0.0, 9.85, 10.52], [0.87, 1.28, 10.91], [-0.87, 6.32, 10.91], [1.44, 4.74, 11.56], [3.45, 4.74, 11.56], [0.0, 3.77, 12.01], [0.0, 7.14, 12.15], [-1.44, 6.17, 12.59], [-3.45, 6.17, 12.59], [4.03, 4.61, 13.25], [0.87, 4.61, 13.25], [0.0, 6.14, 13.63], [-2.45, 7.15, 14.03], [3.32, 3.64, 14.41], [1.58, 3.64, 14.41], [-1.0, 7.12, 15.07], [1.0, 2.08, 15.07], [-2.45, 6.15, 15.51], [2.45, 4.49, 15.65], [1.0, 3.52, 16.1], [-1.0, 8.55, 16.1], [1.58, 1.95, 16.76], [-1.58, 6.99, 16.76], [2.45, 3.48, 17.13], [0.0, 9.53, 17.54], [0.87, 0.98, 17.92], [-0.87, 6.02, 17.92], [1.44, 4.46, 18.58], [3.45, 4.46, 18.58], [0.0, 3.49, 19.02], [0.0, 6.87, 19.16], [-1.44, 5.89, 19.6], [-3.46, 5.9, 19.61], [4.01, 4.35, 20.25], [0.86, 4.34, 20.3], [-0.0, 5.86, 20.63], [-2.48, 6.9, 20.98], [3.29, 3.4, 21.39], [1.56, 3.37, 21.47], [-0.97, 6.85, 21.91], [1.01, 1.77, 22.07], [-2.42, 5.84, 22.4], [2.48, 4.19, 22.72], [0.98, 3.31, 23.21], [-0.88, 8.29, 22.98], [1.74, 1.62, 23.68], [-1.45, 6.72, 23.48], [2.71, 3.08, 24.25], [2.45, 7.47, 7.19], [-1.64, 3.79, 7.54], [-3.26, 3.79, 7.54], [-0.88, 2.33, 8.09], [0.88, 7.36, 8.09], [2.45, 6.41, 8.53], [-2.45, 4.8, 8.64], [0.98, 8.87, 9.13], [-0.98, 3.83, 9.13], [1.58, 7.3, 9.76], [-1.58, 2.27, 9.76], [-2.45, 3.78, 10.14], [-0.0, 4.81, 10.52], [0.87, 6.32, 10.91], [-0.87, 1.28, 10.91], [-3.45, 4.74, 11.56], [-1.44, 4.74, 11.56], [0.0, 8.8, 12.01], [0.0, 2.11, 12.15], [3.45, 6.17, 12.59], [1.44, 6.17, 12.59], [-0.87, 4.61, 13.25], [-4.03, 4.61, 13.25], [0.0, 1.1, 13.63], [2.45, 7.15, 14.03], [-1.58, 3.64, 14.41], [-3.32, 3.64, 14.41], [-1.0, 2.08, 15.07], [1.0, 7.12, 15.07], [2.45, 6.15, 15.51], [-2.45, 4.49, 15.65], [1.0, 8.55, 16.1], [-1.0, 3.52, 16.1], [1.58, 6.99, 16.76], [-1.58, 1.95, 16.76], [-2.45, 3.48, 17.13], [0.0, 4.49, 17.54], [0.87, 6.02, 17.92], [-0.87, 0.98, 17.92], [-3.45, 4.46, 18.58], [-1.44, 4.46, 18.58], [0.0, 8.52, 19.02], [0.0, 1.83, 19.16], [3.44, 5.9, 19.61], [1.45, 5.89, 19.62], [-0.88, 4.32, 20.28], [-4.03, 4.32, 20.28], [-0.02, 0.81, 20.64], [2.47, 6.85, 21.12], [-1.58, 3.35, 21.47], [1.58, 8.38, 21.45], [-0.98, 1.74, 22.16], [1.02, 6.86, 22.11], [2.44, 5.85, 22.65], [-2.48, 4.2, 22.7], [0.95, 8.35, 23.16], [-1.01, 3.22, 23.15], [1.47, 6.83, 23.82], [3.39, 6.63, 23.91], [-0.22, 4.17, 24.38], [3.61, 6.19, 36.04], [-2.27, 3.17, 34.68], [3.6, 6.19, 33.02], [-2.27, 3.17, 31.49], [3.61, 6.2, 29.86], [-2.28, 3.19, 28.31], [3.59, 6.17, 26.62], [-2.29, 3.34, 24.99], [-3.24, 5.18, 36.04], [0.67, 2.16, 34.68], [-3.25, 5.18, 33.02], [0.66, 2.16, 31.49], [-3.25, 5.18, 29.88], [0.66, 2.16, 28.36], [-3.29, 5.18, 26.77], [0.64, 2.25, 25.33], [2.63, 3.17, 36.04], [1.65, 5.18, 34.68], [2.63, 3.17, 33.02], [1.64, 5.18, 31.49], [2.63, 3.17, 29.88], [1.66, 5.21, 28.31], [2.65, 3.17, 26.76], [1.73, 5.07, 25.03], [0.68, 7.2, 36.04], [-0.31, 9.21, 34.68], [0.67, 7.2, 33.02], [-0.31, 9.21, 31.49], [0.68, 7.2, 29.88], [-0.32, 9.22, 28.36], [0.68, 7.21, 26.73], [-0.26, 9.16, 25.22], [-0.3, 4.18, 36.04], [-1.29, 6.19, 34.68], [-0.31, 4.18, 33.02], [-1.29, 6.19, 31.49], [-0.31, 4.17, 29.89], [-1.29, 6.21, 28.4], [-0.29, 4.19, 26.82], [-1.21, 6.11, 25.43]], "largest_force_eV_per_A": 0.039}, "notes_on_the_results": {"warnings": ["The joined cell has rearranged, moving an atom of B in B by 2.4 Å, and another search could end elsewhere.", "The crystals have begun to react or mix, and the values include that. These atoms have lost at least half of their shortest bonds to their own crystal, and are bonded to the other: 1 B of B (from B to Mo)."]}, "run_times": ["structure search with the learned potential PET-MAD and D3 (160 atoms): 303 s on 16 vCPUs (AMD EPYC).", "r²SCAN+rVV10 potentials and edges of a bulk crystal in our DFT code (12 atoms): 4 s on 16 vCPUs (AMD EPYC).", "HSE06 band edges of a bulk crystal in our DFT code (12 atoms): 7 s on 16 vCPUs (Intel Xeon).", "r²SCAN+rVV10 relaxation of a slab in our DFT code, 4 runs (40 to 160 atoms): 24 to 663 s each on 16 vCPUs (Intel Xeon).", "r²SCAN+rVV10 single point of a slab in our DFT code, 3 runs (40 to 160 atoms): 31 to 361 s each on 16 vCPUs (Intel Xeon)."]}